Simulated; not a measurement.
{"material": "Fm-3m PbSe(110) on Pnma LaYO₃(001)", "family": "junctions of semiconductors and insulators", "design": {"substrate": "LaYO3", "film": "PbSe", "fit": 1}, "method": "One abrupt interface between two stoichiometric slabs in vacuum, at 0 K, with the film strained to the substrate. Indices are on the axes of each space group's standard setting. Each crystal was relaxed beforehand in r²SCAN+rVV10 in VASP. The learned potential PET-MAD ranked its faces and endings, and with D3 chose the arrangement, and but for magnetic metals and some other magnets set the film's thinning and inner displacements and each slab's far face, which DFT holds as they are. r²SCAN+rVV10 in our DFT code (PAW, 480 eV, dipole correction) relaxed up to 6 Å on each side of the interface, and the same atoms of each slab alone, for up to three pairs of endings. The values are those of the pair with the highest work of separation less the cost of its two cuts, which is the potential's less what the bare slabs gain in DFT. That pair's bare substrate is then looked up in a table, made once beforehand, of the slabs that this library's calculations relaxed for the same cut of that face. The lowest in the same cell and on the same k-mesh is taken, unless one on another mesh, or in a smaller cell that tiles this one, is clearly lower. Any with more paired anions is passed over. The table's slab is run as it stands, in this cell and on this k-mesh, and here it's 0.09 J/m² lower than the search's own. So the work of separation, the substrate's bare levels and the dipole are that slab's. The bare film is the search's own, and may not be its lowest. The field that carries the joined cell's band edges to the interface is still fitted with the search's own slab. Band edges are those of the unstrained bulk crystals in HSE06, plus any spin–orbit shift, lined up by the atoms' potentials in each slab's middle, and followed to the interface along any field there. The spin–orbit shifts of PbSe are HSE06's own, on that build. They're how far the whole zone's edges move, against the mean potential, when the coupling is turned on. The spin–orbit shifts of LaYO₃ are from r²SCAN in VASP.", "check_against_measurements": {"summary": "The valence offsets were compared with published measurements on 103 pairs, whatever face was measured, and the conduction offsets on 40, many of them derived from measured gaps. They were 0.91 and 0.93 eV off (root mean square). Half of the valence offsets were within 0.38 eV, but 19 missed by over 1 eV, and the worst by 3.9 eV. Sorted afterwards, those with a face that is said to be made neutral by a partly filled plane, or with a warning of a field, did no better than predicting no change, and those with a gap of over 6 eV were about 1.2 eV off. The work and the dipole are unchecked. About a fifth of the library was added after this comparison: most of its magnets, ordered alloys and semimetals, every crystal of over 24 atoms, and those with Pr, Nd or a noble gas.", "properties": {"valence offset": {"bar": "missed, with a mean error in a change of 0.92 eV, against a bar of 0.35 and 1.76 for predicting no change", "least_change_taken_as_resolved": "0.95 eV"}, "conduction offset": {"bar": "missed, with a mean error in a change of 0.70 eV, against a bar of 0.35 and 1.42 for predicting no change", "least_change_taken_as_resolved": "0.95 eV"}}}, "known_limit": "Our DFT code often warns that a k-mesh, which is shifted off Γ, lacks the crystal's symmetry. For 107 bulk crystals with that warning, the HSE06 gaps were within 0.1 eV of VASP's. Its effect on the slabs is untested.", "warnings": ["Nothing tests how far the two crystals would react in time, or whether this interface could be grown. Other faces, endings or oxygen contents can give very different values."], "caution": "Some of these results are doubtful; see the notes after them.", "substrate": {"formula": "LaYO3", "space_group": "Pnma", "lattice_lengths_A": [6.075, 8.487, 5.868], "face": "(001)", "cells_in_the_ending": 1, "outer_planes_before_relaxing": "O₂, O at 0.4 Å, La₂Y₂ at 1.1 Å, O at 1.9 Å", "on_the_relaxed_bare_face": "each element's outermost atom lies at a depth of 0.0 Å for O, 0.5 Å for La and 0.8 Å for Y", "hse06_gap_eV": 6.29, "r2scan_rvv10_gap_without_spin_orbit_coupling_eV": 4.99, "spin_orbit_coupling_included": true, "bare_ionisation_energy_eV": 6.18, "bare_electron_affinity_eV": -0.12}, "film": {"formula": "PbSe", "space_group": "Fm-3m", "lattice_lengths_A": [6.145, 6.145, 6.145], "face": "(110)", "cells_in_the_ending": 1, "outer_planes_before_relaxing": "PbSe, PbSe at 2.2 Å", "on_the_relaxed_bare_face": "each element's outermost atom lies at a depth of 0.0 Å for Se and 0.1 Å for Pb", "note": "The lattice lengths are the unstrained crystal's, and the bare levels the strained film's.", "hse06_gap_eV": 0.15, "r2scan_rvv10_gap_without_spin_orbit_coupling_eV": 0.57, "spin_orbit_coupling_included": true, "bare_ionisation_energy_eV": 4.68, "bare_electron_affinity_eV": 4.53}, "fit": "2 cells of PbSe(110) on 1 of LaYO₃(001), with [001] along [100], in 51.6 Å² and 114 atoms; the film is strained by −1.1% and −2.3% in the plane and +2.0% along its normal", "values": {"valence_offset_eV": 1.92, "conduction_offset_eV": -4.22, "work_of_separation_J_per_m2": 1.03, "shortest_distance_across_A": 2.27, "interface_dipole_eV": 0.42, "alignment": "straddling (type I), with the lower conduction edge in PbSe and the higher valence edge in PbSe"}, "standard_errors": {}, "definitions": {"valence_offset_eV": "The film's valence edge less the substrate's.", "conduction_offset_eV": "The film's conduction edge less the substrate's.", "work_of_separation_J_per_m2": "The energy to part the interface into two relaxed slabs, with the film still strained.", "shortest_distance_across_A": "The shortest distance between an atom of the substrate and one of the film.", "interface_dipole_eV": "How far joining raises the film's levels against the substrate's, from where a common vacuum level puts them."}, "search": ["the learned potential PET-MAD, with D3's dispersion, relaxed 32 placings, and has a work of separation of 1.19 J/m² for this one, against its own bare slabs", "LaYO₃ ends, before relaxing and in one cell of its face, in O₂, O at 0.4 Å, La₂Y₂ at 1.1 Å, O at 1.9 Å", "PbSe ends, before relaxing and in one cell of its face, in PbSe, PbSe at 2.2 Å"], "other_endings": [], "bonding": "shortest distance across 2.27 Å (Pb–O, the film's atom first); contacts within 1.17 times their covalent radii and 0.7 Å of both atoms' shortest: Pb–O 3.9 per nm² at 2.27 Å, Se–Y 3.9 per nm² at 3.14 Å, Se–La 7.8 per nm² at 3.63–3.71 Å", "structure": {"cell_A": [[6.075, 0.0, 0.0], [0.0, 8.487, 0.0], [0.0, 0.0, 57.6]], "symbols": "O O O La Y Y La O O O O O O La Y Y La O O O O O O La Y Y La O O O O O O La Y Y La O O O O O O La Y Y La O O O O O O La Y Y La O O O O O O La Y Y La O O O Pb Se Pb Se Pb Se Pb Se Pb Se Pb Se Pb Se Pb Se Pb Se Pb Se Pb Se Pb Se Pb Se Pb Se Pb Se Pb Se Pb Se Pb Se Pb Se Pb Se Pb Se Pb Se", "substrate_atoms": 70, "positions_from_the_learned_potential_A": [[2.26, 4.06, 7.11], [2.26, 0.18, 7.11], [0.55, 6.37, 7.52], [3.26, 2.12, 7.81], [0.22, 8.47, 7.97], [0.23, 4.27, 7.97], [2.94, 6.37, 7.63], [5.65, 2.12, 8.11], [4.31, 4.89, 9.01], [4.3, 7.84, 9.0], [1.01, 4.53, 9.93], [1.01, 8.21, 9.93], [2.72, 2.12, 10.05], [5.75, 6.36, 10.69], [3.07, 8.47, 10.78], [3.07, 4.26, 10.78], [0.36, 2.12, 10.96], [3.39, 6.37, 11.57], [4.9, 3.66, 11.94], [4.9, 0.59, 11.94], [1.86, 3.66, 12.62], [1.86, 0.59, 12.62], [0.36, 6.37, 12.98], [3.34, 2.12, 13.66], [0.0, 0.0, 13.75], [0.0, 4.24, 13.75], [2.74, 6.37, 13.84], [5.71, 2.12, 14.51], [4.22, 4.83, 14.87], [4.22, 7.9, 14.87], [1.18, 4.83, 15.56], [1.18, 7.9, 15.56], [2.67, 2.12, 15.92], [5.77, 6.37, 16.59], [3.04, 0.0, 16.68], [3.04, 4.24, 16.68], [0.3, 2.12, 16.78], [3.4, 6.37, 17.45], [4.9, 3.66, 17.81], [4.9, 0.59, 17.81], [1.86, 3.66, 18.49], [1.86, 0.59, 18.49], [0.36, 6.37, 18.85], [3.34, 2.12, 19.52], [0.0, 0.0, 19.62], [0.0, 4.24, 19.62], [2.74, 6.37, 19.71], [5.71, 2.12, 20.38], [4.22, 4.83, 20.74], [4.22, 7.9, 20.74], [1.26, 4.86, 21.37], [1.27, 7.86, 21.37], [2.69, 2.12, 21.82], [5.78, 6.36, 22.44], [3.06, 0.0, 22.57], [3.06, 4.24, 22.57], [0.32, 2.13, 22.63], [3.35, 6.36, 23.37], [5.15, 4.0, 23.36], [5.16, 0.25, 23.35], [1.88, 3.62, 24.45], [1.89, 0.61, 24.46], [0.39, 6.36, 24.86], [3.0, 2.12, 25.83], [5.94, 0.02, 25.35], [5.94, 4.22, 25.36], [2.71, 6.37, 25.57], [5.3, 2.12, 25.63], [4.01, 4.61, 26.35], [4.01, 8.12, 26.35], [4.31, 8.47, 50.45], [1.25, 8.47, 50.49], [1.26, 2.1, 48.53], [4.3, 2.11, 48.49], [4.3, 8.47, 46.04], [1.28, 8.47, 46.05], [1.27, 2.1, 43.94], [4.3, 2.1, 43.94], [4.3, 8.47, 41.72], [1.27, 8.47, 41.72], [1.27, 2.1, 39.51], [4.3, 2.1, 39.51], [4.3, 8.47, 37.29], [1.27, 8.47, 37.29], [1.27, 2.1, 35.07], [4.3, 2.1, 35.07], [4.31, 8.47, 32.91], [1.27, 8.46, 32.75], [1.24, 2.11, 30.58], [4.31, 2.1, 30.88], [4.34, 0.03, 28.59], [1.22, 8.48, 28.17], [4.31, 4.23, 50.45], [1.25, 4.23, 50.49], [1.26, 6.35, 48.53], [4.3, 6.35, 48.49], [4.3, 4.22, 46.04], [1.28, 4.22, 46.05], [1.27, 6.35, 43.94], [4.3, 6.35, 43.94], [4.3, 4.22, 41.72], [1.27, 4.22, 41.72], [1.27, 6.35, 39.51], [4.3, 6.35, 39.51], [4.3, 4.22, 37.29], [1.27, 4.22, 37.29], [1.27, 6.35, 35.07], [4.3, 6.35, 35.07], [4.3, 4.22, 32.91], [1.27, 4.24, 32.76], [1.25, 6.36, 30.42], [4.29, 6.34, 30.55], [4.34, 4.18, 28.59], [1.21, 4.24, 28.17]], "relaxed_positions_A": [[2.26, 4.06, 7.11], [2.26, 0.18, 7.11], [0.55, 6.37, 7.52], [3.26, 2.12, 7.81], [0.22, 8.47, 7.97], [0.23, 4.27, 7.97], [2.94, 6.37, 7.63], [5.65, 2.12, 8.11], [4.31, 4.89, 9.01], [4.3, 7.84, 9.0], [1.01, 4.53, 9.93], [1.01, 8.21, 9.93], [2.72, 2.12, 10.05], [5.75, 6.36, 10.69], [3.07, 8.47, 10.78], [3.07, 4.26, 10.78], [0.36, 2.12, 10.96], [3.39, 6.37, 11.57], [4.9, 3.66, 11.94], [4.9, 0.59, 11.94], [1.86, 3.66, 12.62], [1.86, 0.59, 12.62], [0.36, 6.37, 12.98], [3.34, 2.12, 13.66], [0.0, 0.0, 13.75], [0.0, 4.24, 13.75], [2.74, 6.37, 13.84], [5.71, 2.12, 14.51], [4.22, 4.83, 14.87], [4.22, 7.9, 14.87], [1.18, 4.83, 15.56], [1.18, 7.9, 15.56], [2.67, 2.12, 15.92], [5.77, 6.37, 16.59], [3.04, 0.0, 16.68], [3.04, 4.24, 16.68], [0.3, 2.12, 16.78], [3.4, 6.37, 17.45], [4.9, 3.66, 17.81], [4.9, 0.59, 17.81], [1.86, 3.66, 18.49], [1.86, 0.59, 18.49], [0.36, 6.37, 18.85], [3.34, 2.12, 19.52], [0.0, 0.0, 19.62], [0.0, 4.24, 19.62], [2.74, 6.37, 19.71], [5.71, 2.12, 20.38], [4.22, 4.83, 20.74], [4.22, 7.9, 20.74], [1.25, 4.84, 21.38], [1.26, 7.88, 21.38], [2.7, 2.12, 21.84], [5.78, 6.36, 22.44], [3.06, 0.01, 22.57], [3.06, 4.24, 22.57], [0.32, 2.13, 22.62], [3.35, 6.37, 23.36], [5.14, 3.98, 23.38], [5.14, 0.27, 23.38], [1.89, 3.64, 24.47], [1.89, 0.6, 24.47], [0.38, 6.37, 24.87], [3.0, 2.12, 25.82], [5.94, 0.02, 25.36], [5.94, 4.22, 25.36], [2.71, 6.37, 25.56], [5.31, 2.12, 25.68], [4.02, 4.63, 26.38], [4.02, 8.11, 26.38], [4.29, 8.48, 50.43], [1.24, 8.47, 50.47], [1.24, 2.11, 48.5], [4.28, 2.11, 48.47], [4.28, 8.47, 46.02], [1.26, 8.47, 46.03], [1.25, 2.1, 43.91], [4.28, 2.1, 43.91], [4.28, 8.47, 41.7], [1.25, 8.47, 41.7], [1.25, 2.1, 39.48], [4.28, 2.1, 39.48], [4.28, 8.47, 37.27], [1.25, 8.47, 37.27], [1.25, 2.1, 35.05], [4.28, 2.1, 35.05], [4.29, 8.47, 32.89], [1.25, 8.45, 32.77], [1.24, 2.11, 30.56], [4.27, 2.11, 30.91], [4.34, 0.05, 28.59], [1.23, 8.49, 28.19], [4.29, 4.23, 50.43], [1.24, 4.23, 50.47], [1.24, 6.35, 48.5], [4.28, 6.35, 48.47], [4.28, 4.23, 46.02], [1.26, 4.23, 46.03], [1.25, 6.35, 43.91], [4.28, 6.35, 43.91], [4.28, 4.23, 41.7], [1.25, 4.23, 41.7], [1.25, 6.35, 39.48], [4.28, 6.35, 39.48], [4.28, 4.23, 37.27], [1.25, 4.23, 37.27], [1.25, 6.35, 35.05], [4.28, 6.35, 35.05], [4.29, 4.23, 32.89], [1.24, 4.25, 32.77], [1.26, 6.35, 30.4], [4.28, 6.34, 30.5], [4.35, 4.16, 28.58], [1.23, 4.22, 28.19]], "largest_force_eV_per_A": 0.028}, "notes_on_the_results": {"warnings": ["Spin–orbit coupling may close or invert PbSe's gap, so its edges may be out by a few tenths of an eV.", "The method joins the film to the table's slab again only where under 0.5 J/m² of work is left, so this joined cell is the search's own, and may not be the lowest. A lower one would have a higher work, and could have another line-up and dipole.", "The comparison with measurements had each search's own bare slabs and joined cell, so it doesn't test a work that is found this way.", "The comparison with measurements had no search of the whole zone, and took every spin–orbit shift from r²SCAN, so it doesn't test how the edges of LaYO₃ and PbSe are found here."]}, "run_times": ["structure search with the learned potential PET-MAD and D3 (114 atoms): 232 s on 16 vCPUs (AMD EPYC).", "r²SCAN+rVV10 potentials and edges of a bulk crystal in our DFT code, 2 runs (2 to 20 atoms): 4 to 8 s each on 16 vCPUs (AMD EPYC).", "HSE06 band edges of a bulk crystal in our DFT code (20 atoms): 29 s on 60 vCPUs (AMD EPYC).", "HSE06 band edges of a bulk crystal in our DFT code (2 atoms): 6 s on 16 vCPUs (AMD EPYC).", "r²SCAN+rVV10 relaxation of a slab in our DFT code, 3 runs (44 to 114 atoms): 48 to 526 s each on 16 vCPUs (AMD EPYC).", "r²SCAN+rVV10 single point of a slab in our DFT code, 3 runs (44 to 114 atoms): 35 to 253 s each on 16 vCPUs (AMD EPYC).", "r²SCAN+rVV10 single point of the table's slab in our DFT code (70 atoms): 47 s on 16 vCPUs (AMD EPYC).", "HSE06 band edges of LaYO₃, at listed points and over the zone, in our DFT code (20 atoms): 23 s on 16 vCPUs (AMD EPYC).", "HSE06 band edges of PbSe, at listed points and over the zone, in our DFT code (2 atoms): 9 s on 16 vCPUs (Intel Xeon).", "HSE06 band edges of PbSe over the zone, without and with spin–orbit coupling, each started from r²SCAN, in our DFT code (2 atoms): 41 s on 16 vCPUs (Intel Xeon)."]}